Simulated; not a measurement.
{"formula": "Ra2PI", "space_group": "R-3m", "property": "Bader charges", "method": {"name": "r²SCAN+rVV10, with Bader's analysis of the density", "program": "our DFT code", "known_error": "In our tests on over 100 crystals, our DFT code's and VASP's mean charges of an element differed by 0.01 e in the median, and by about 0.3 e at most, in perchlorates, where our DFT code's match a calculation with all the electrons."}, "notes": ["A Bader charge is not an oxidation state: in a salt it's usually smaller, and in an alloy it also counts how the atoms share the space.", "Our own script averages the atoms' charges, and gives any maximum of the density on a bond between two like atoms of a non-metal or metalloid to those atoms.", "The values leave out spin–orbit coupling.", "The remaining notes are on the crystal's structure and ground state.", "Nearly all the compounds of Ra from which the hull is built are copies of like elements' compounds, so a missing competing phase is likelier than usual.", "The gap in r²SCAN+rVV10 is typically 20 to 30% too narrow, by our tests.", "With spin–orbit coupling a gap in r²SCAN+rVV10 is usually too narrow, so it needn't be nearer the real one than the gap without."], "structure": {"cell": {"a": 4.858, "c": 25.562}, "sites": [["Ra", "6c", 0, 0, 0.2663], ["P", "3a", 0, 0, 0], ["I", "3b", 0, 0, 0.5]], "relaxed_in": "r²SCAN+rVV10", "starting_structure": "a guess, made by putting other elements into another crystal's structure, with its cell estimated from like compounds, by learned potentials and a fit to DFT's volumes"}, "values": {"mean_charges_e": {"Ra": 1.39, "P": -1.95, "I": -0.83}, "mean_basin_volumes_Å3": {"Ra": 35.4, "P": 46.1, "I": 57.4}}, "ground_state": {"method": "r²SCAN+rVV10", "program": "our DFT code", "energy_above_hull_meV_per_atom": 0, "magnetic_order": "none"}, "run_times": {"this_property": ["Our DFT code, r²SCAN+rVV10 single point with Bader charges (4 atoms, 256 k-points): 28 s on 4 vCPUs (Intel Xeon)."]}}